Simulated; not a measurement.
{"material": "R-3m AgInO₂(01-12) on P-4m2 CdZnTe₂(001) [zincblende (100)]", "family": "junctions of semiconductors and insulators", "design": {"substrate": "CdZnTe2", "film": "AgInO2", "fit": 1}, "method": "One abrupt interface between two stoichiometric slabs in vacuum, at 0 K, with the film strained to the substrate. Indices are on the axes of each space group's standard setting. Each crystal was relaxed beforehand in r²SCAN+rVV10 in VASP. The learned potential PET-MAD ranked its faces and endings, and with D3 chose the arrangement, and but for magnetic metals and some other magnets set the film's thinning and inner displacements and each slab's far face, which DFT holds as they are. r²SCAN+rVV10 in our DFT code (PAW, 480 eV, dipole correction) relaxed up to 6 Å on each side of the interface, and the same atoms of each slab alone, for up to three pairs of endings. The values are those of the pair with the highest work of separation less the cost of its two cuts, which is the potential's less what the bare slabs gain in DFT. Band edges are those of the unstrained bulk crystals in HSE06, plus any spin–orbit shift from r²SCAN in VASP, lined up by the atoms' potentials in each slab's middle, and followed to the interface along any field there.", "check_against_measurements": {"summary": "The valence offsets were compared with published measurements on 103 pairs, whatever face was measured, and the conduction offsets on 40, many of them derived from measured gaps. They were 0.91 and 0.93 eV off (root mean square). Half of the valence offsets were within 0.38 eV, but 19 missed by over 1 eV, and the worst by 3.9 eV. Sorted afterwards, those with a face that is said to be made neutral by a partly filled plane, or with a warning of a field, did no better than predicting no change, and those with a gap of over 6 eV were about 1.2 eV off. The work and the dipole are unchecked. About a fifth of the library was added after this comparison: most of its magnets, ordered alloys and semimetals, every crystal of over 24 atoms, and those with Pr, Nd or a noble gas.", "properties": {"valence offset": {"bar": "missed, with a mean error in a change of 0.92 eV, against a bar of 0.35 and 1.76 for predicting no change", "least_change_taken_as_resolved": "0.95 eV"}, "conduction offset": {"bar": "missed, with a mean error in a change of 0.70 eV, against a bar of 0.35 and 1.42 for predicting no change", "least_change_taken_as_resolved": "0.95 eV"}}}, "warnings": ["Under this face, CdZnTe₂'s ordered cell has planes with unlike shares of Cd and Zn, where a random alloy's are alike. So its bare levels and the values belong to this ordering and ending, and needn't be the alloy's.", "CdZnTe₂ is a small ordered cell, which stands for a crystal whose mixed atoms are usually disordered. Its gap and band edges may differ from a random one's by a few tenths of an eV.", "Nothing tests how far the two crystals would react in time, or whether this interface could be grown. Other faces, endings or oxygen contents can give very different values."], "caution": "Some of these results are doubtful; see the notes after them.", "substrate": {"formula": "CdZnTe2", "space_group": "P-4m2", "lattice_lengths_A": [4.431, 4.431, 6.381], "face": "(001)", "cells_in_the_ending": 2, "outer_planes_before_relaxing": "Zn, Te₂ at 1.5 Å", "on_the_relaxed_bare_face": "each element's outermost atom lies at a depth of 0.0 Å for Te, 0.0 Å for Zn and 1.8 Å for Cd", "hse06_gap_eV": 1.53, "r2scan_rvv10_gap_without_spin_orbit_coupling_eV": 1.36, "spin_orbit_coupling_included": true, "bare_ionisation_energy_eV": 5.2, "bare_electron_affinity_eV": 3.67}, "film": {"formula": "AgInO2", "space_group": "R-3m", "lattice_lengths_A": [3.275, 3.275, 18.912], "face": "(01-12)", "cells_in_the_ending": 1, "outer_planes_before_relaxing": "O, AgIn at 0.6 Å, O at 1.2 Å, O at 2.7 Å", "on_the_relaxed_bare_face": "each element's outermost atom lies at a depth of 0.0 Å for O, 0.8 Å for In and 0.9 Å for Ag", "note": "The lattice lengths are the unstrained crystal's, and the bare levels the strained film's.", "hse06_gap_eV": 1.62, "r2scan_rvv10_gap_without_spin_orbit_coupling_eV": 0.7, "spin_orbit_coupling_included": true, "bare_ionisation_energy_eV": 6.65, "bare_electron_affinity_eV": 5.04}, "fit": "2 cells of AgInO₂(01-12) on 2 of CdZnTe₂(001), with [01-1-1] along [110], in 39.3 Å² and 104 atoms; the film is strained by −4.3% and −4.8% in the plane and +5.6% along its normal", "values": {"valence_offset_eV": -1.62, "conduction_offset_eV": -1.53, "work_of_separation_J_per_m2": 0.78, "shortest_distance_across_A": 1.97, "interface_dipole_eV": -0.16, "alignment": "a broken gap (type III), with the lower conduction edge in AgInO₂ and the higher valence edge in CdZnTe₂"}, "standard_errors": {"valence_offset_eV": 0.2, "conduction_offset_eV": 0.2, "interface_dipole_eV": 0.2}, "definitions": {"valence_offset_eV": "The film's valence edge less the substrate's.", "conduction_offset_eV": "The film's conduction edge less the substrate's.", "work_of_separation_J_per_m2": "The energy to part the interface into two relaxed slabs, with the film still strained.", "shortest_distance_across_A": "The shortest distance between an atom of the substrate and one of the film.", "interface_dipole_eV": "How far joining raises the film's levels against the substrate's, from where a common vacuum level puts them.", "standard_errors": "Rough allowances for tied endings, a field in a slab, charge in r²SCAN's bands or a semimetal's gap on the k-mesh. They aren't statistical, and leave out the method's own error."}, "search": ["the learned potential PET-MAD, with D3's dispersion, relaxed 32 placings, and has a work of separation of 0.76 J/m² for this one", "CdZnTe₂(001) is made neutral by a partly filled outer plane, and ends, before relaxing and in 2 cells of its face, in Zn, Te₂ at 1.5 Å", "AgInO₂ ends, before relaxing and in one cell of its face, in O, AgIn at 0.6 Å, O at 1.2 Å, O at 2.7 Å", "CdZnTe₂'s indices are on its ordered cell's axes, and its (001) is the (100) face of its parent zincblende"], "other_endings": [], "bonding": "shortest distance across 1.97 Å (O–Zn, the film's atom first); contacts within 1.17 times their covalent radii and 0.7 Å of both atoms' shortest: O–Zn 2.5 per nm² at 1.97 Å, In–Te 2.5 per nm² at 3.19 Å", "structure": {"cell_A": [[4.431, 4.431, 0.0], [-4.431, 4.431, 0.0], [0.0, 0.0, 64.0]], "symbols": "Zn Te Te Cd Cd Te Te Zn Zn Te Te Cd Cd Te Te Zn Zn Te Te Cd Cd Te Te Zn Zn Te Te Cd Cd Te Te Zn O Ag In O O Ag In O O Ag In O O Ag In O O Ag In O O Ag In O O Ag In O O Ag In O O Ag In O O Ag In O O Ag In O O Ag In O O Ag In O O Ag In O O Ag In O O Ag In O O Ag In O O Ag In O", "substrate_atoms": 32, "positions_from_the_learned_potential_A": [[2.22, 2.22, 7.24], [2.22, 4.67, 7.25], [-2.21, 4.21, 7.24], [-4.42, 4.43, 9.03], [0.01, 4.43, 9.03], [-0.01, 6.64, 10.77], [0.01, 2.21, 10.77], [2.22, 2.22, 12.22], [2.22, 6.65, 12.22], [2.22, 4.43, 13.68], [-2.22, 4.43, 13.68], [0.0, 0.0, 15.41], [0.0, 4.43, 15.41], [0.0, 6.65, 17.14], [0.0, 2.22, 17.14], [2.22, 2.22, 18.6], [2.22, 6.65, 18.6], [2.22, 4.43, 20.06], [-2.22, 4.43, 20.06], [0.0, 0.0, 21.79], [0.0, 4.43, 21.79], [0.0, 6.65, 23.52], [0.0, 2.22, 23.52], [2.22, 2.22, 24.98], [2.22, 6.65, 24.98], [2.28, 4.44, 26.42], [-2.25, 4.42, 26.43], [0.0, 0.08, 28.25], [0.02, 4.39, 28.08], [-0.24, 6.59, 29.83], [0.27, 2.32, 29.93], [-2.19, 2.3, 30.4], [1.14, 5.76, 56.76], [-0.19, 4.43, 55.88], [3.0, 5.4, 55.93], [-1.59, 3.03, 55.25], [2.6, 5.0, 53.83], [1.26, 3.66, 53.04], [-2.05, 2.56, 53.12], [-0.1, 2.3, 52.33], [1.85, 6.46, 50.99], [0.51, 5.13, 50.27], [-0.6, 1.81, 50.27], [-0.83, 3.81, 49.55], [-0.93, 1.47, 48.12], [2.17, 4.57, 47.4], [-1.16, 3.47, 47.4], [0.83, 3.25, 46.68], [-1.48, 3.13, 45.25], [1.61, 6.23, 44.53], [0.5, 2.91, 44.53], [0.27, 4.91, 43.81], [0.17, 2.57, 42.38], [-1.16, 1.24, 41.66], [-0.06, 4.57, 41.66], [1.93, 4.35, 40.94], [-0.39, 4.22, 39.51], [-1.72, 2.9, 38.79], [1.6, 4.01, 38.79], [1.37, 6.01, 38.07], [1.11, 3.52, 36.73], [-0.25, 2.15, 36.05], [0.86, 5.5, 35.97], [2.84, 5.23, 35.24], [0.37, 4.99, 33.85], [-1.03, 3.58, 33.28], [2.38, 4.76, 33.21], [2.08, 6.68, 32.36], [3.36, 3.54, 56.76], [2.03, 2.21, 55.88], [0.78, 7.61, 55.93], [0.62, 0.81, 55.25], [0.39, 7.22, 53.83], [-0.95, 5.88, 53.04], [0.16, 0.35, 53.12], [-2.32, 4.52, 52.33], [4.06, 4.24, 50.99], [2.73, 2.92, 50.27], [-2.81, 4.03, 50.27], [1.39, 1.6, 49.55], [-3.14, 3.68, 48.12], [-0.05, 6.79, 47.4], [1.06, 1.25, 47.4], [-1.39, 5.47, 46.68], [0.73, 0.91, 45.25], [3.83, 4.02, 44.53], [-1.71, 5.12, 44.53], [2.48, 2.69, 43.81], [-2.04, 4.78, 42.38], [-3.38, 3.46, 41.66], [2.16, 2.35, 41.66], [-0.29, 6.57, 40.94], [1.83, 2.01, 39.51], [0.49, 0.68, 38.79], [-0.62, 6.22, 38.79], [3.58, 3.79, 38.07], [-1.12, 5.72, 36.73], [-2.48, 4.36, 35.96], [3.07, 3.25, 35.96], [0.6, 7.45, 35.14], [2.54, 2.71, 33.86], [1.15, 1.38, 33.11], [0.08, 6.95, 33.04], [4.23, 4.43, 32.32]], "relaxed_positions_A": [[2.22, 2.22, 7.24], [2.22, 4.67, 7.25], [-2.21, 4.21, 7.24], [-4.42, 4.43, 9.03], [0.01, 4.43, 9.03], [-0.01, 6.64, 10.77], [0.01, 2.21, 10.77], [2.22, 2.22, 12.22], [2.22, 6.65, 12.22], [2.22, 4.43, 13.68], [-2.22, 4.43, 13.68], [0.0, 0.0, 15.41], [0.0, 4.43, 15.41], [0.0, 6.65, 17.14], [0.0, 2.22, 17.14], [2.22, 2.22, 18.6], [2.22, 6.65, 18.6], [2.22, 4.43, 20.06], [-2.22, 4.43, 20.06], [0.0, 0.0, 21.79], [0.0, 4.43, 21.79], [0.0, 6.65, 23.52], [0.0, 2.22, 23.52], [2.22, 2.22, 24.98], [2.22, 6.65, 24.98], [2.27, 4.45, 26.44], [-2.25, 4.42, 26.44], [0.0, 0.08, 28.26], [0.01, 4.38, 28.08], [-0.22, 6.59, 29.86], [0.28, 2.31, 29.94], [-2.18, 2.3, 30.42], [1.12, 5.73, 56.75], [-0.21, 4.39, 55.88], [2.97, 5.36, 55.92], [-1.61, 2.99, 55.24], [2.58, 4.97, 53.83], [1.24, 3.63, 53.03], [-2.08, 2.53, 53.12], [-0.12, 2.27, 52.32], [1.82, 6.43, 50.99], [0.49, 5.1, 50.26], [-0.62, 1.78, 50.27], [-0.85, 3.78, 49.55], [-0.95, 1.44, 48.12], [2.15, 4.54, 47.39], [-1.18, 3.44, 47.4], [0.8, 3.22, 46.68], [-1.51, 3.09, 45.25], [1.59, 6.2, 44.52], [0.48, 2.88, 44.53], [0.25, 4.88, 43.81], [0.15, 2.53, 42.38], [-1.19, 1.21, 41.65], [-0.08, 4.53, 41.66], [1.9, 4.32, 40.94], [-0.41, 4.19, 39.51], [-1.75, 2.86, 38.79], [1.57, 3.97, 38.79], [1.34, 5.97, 38.07], [1.09, 3.5, 36.72], [-0.27, 2.14, 36.01], [0.84, 5.48, 35.96], [2.82, 5.22, 35.23], [0.36, 4.96, 33.84], [-1.05, 3.55, 33.3], [2.37, 4.74, 33.19], [2.06, 6.66, 32.38], [3.34, 3.51, 56.75], [2.0, 2.18, 55.88], [0.76, 7.58, 55.92], [0.6, 0.78, 55.24], [0.36, 7.19, 53.83], [-0.97, 5.84, 53.03], [0.14, 0.31, 53.12], [-2.34, 4.48, 52.32], [4.04, 4.21, 50.99], [2.7, 2.89, 50.26], [-2.84, 3.99, 50.27], [1.36, 1.56, 49.55], [-3.16, 3.65, 48.12], [-0.07, 6.76, 47.39], [1.04, 1.22, 47.4], [-1.41, 5.44, 46.68], [0.71, 0.88, 45.25], [3.8, 3.98, 44.52], [-1.74, 5.09, 44.53], [2.46, 2.66, 43.81], [-2.07, 4.75, 42.38], [-3.4, 3.42, 41.65], [2.13, 2.32, 41.66], [-0.31, 6.53, 40.94], [1.8, 1.97, 39.51], [0.47, 0.65, 38.79], [-0.64, 6.19, 38.79], [3.56, 3.76, 38.07], [-1.14, 5.69, 36.73], [-2.5, 4.34, 35.94], [3.06, 3.23, 35.96], [0.58, 7.43, 35.14], [2.51, 2.71, 33.88], [1.11, 1.33, 33.2], [0.05, 6.92, 33.03], [4.21, 4.42, 32.35]], "largest_force_eV_per_A": 0.045}, "notes_on_the_results": {"known_limit": "Our DFT code often warns that a k-mesh, which is shifted off Γ, lacks the crystal's symmetry. For 107 bulk crystals with that warning, the HSE06 gaps were within 0.1 eV of VASP's. Its effect on the slabs is untested. ", "warnings": ["CdZnTe₂'s bare levels, and so the dipole, are those of its partly filled plane, and may be far from a real surface's. So may the line-up, where the crystals hardly bond.", "In r²SCAN's narrower gaps the two crystals' bands overlap, so charge that passes between them may make the offsets too small.", "Alone, the slab of CdZnTe₂ has rearranged, moving an atom of Zn by 1.4 Å, much as in the joined cell. Its bare levels are that slab's, and the work is measured against it."]}, "run_times": ["structure search with the learned potential PET-MAD and D3 (104 atoms): 163 s on 16 vCPUs (Intel Xeon).", "r²SCAN+rVV10 potentials and edges of a bulk crystal in our DFT code, 2 runs (4 atoms): 5 to 7 s each on 16 vCPUs (AMD EPYC, Intel Xeon).", "HSE06 band edges of a bulk crystal in our DFT code, 2 runs (4 atoms): 6 to 8 s each on 16 vCPUs (AMD EPYC).", "r²SCAN+rVV10 relaxation of a slab in our DFT code, 3 runs (32 to 104 atoms): 61 to 1,897 s each on 16 vCPUs (Intel Xeon).", "r²SCAN+rVV10 single point of a slab in our DFT code, 3 runs (32 to 104 atoms): 40 to 375 s each on 16 vCPUs (Intel Xeon)."]}